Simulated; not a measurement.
{"material": "Pnma GdScO₃(001) on Fm-3m Ba₂MgWO₆(110)", "family": "junctions of semiconductors and insulators", "design": {"substrate": "Ba2MgWO6", "film": "GdScO3", "fit": 1}, "method": "One abrupt interface between two stoichiometric slabs in vacuum, at 0 K, with the film strained to the substrate. Indices are on the axes of each space group's standard setting. Each crystal was relaxed beforehand in r²SCAN+rVV10 in VASP. The learned potential PET-MAD ranked its faces and endings, and with D3 chose the arrangement, and but for magnetic metals and some other magnets set the film's thinning and inner displacements and each slab's far face, which DFT holds as they are. r²SCAN+rVV10 in our DFT code (PAW, 480 eV, dipole correction) relaxed up to 6 Å on each side of the interface, and the same atoms of each slab alone, for up to three pairs of endings. The values are those of the pair with the highest work of separation less the cost of its two cuts, which is the potential's less what the bare slabs gain in DFT. Band edges are those of the unstrained bulk crystals in HSE06, plus any spin–orbit shift from r²SCAN in VASP, lined up by the atoms' potentials in each slab's middle, and followed to the interface along any field there.", "check_against_measurements": {"summary": "The valence offsets were compared with published measurements on 103 pairs, whatever face was measured, and the conduction offsets on 40, many of them derived from measured gaps. They were 0.91 and 0.93 eV off (root mean square). Half of the valence offsets were within 0.38 eV, but 19 missed by over 1 eV, and the worst by 3.9 eV. Sorted afterwards, those with a face that is said to be made neutral by a partly filled plane, or with a warning of a field, did no better than predicting no change, and those with a gap of over 6 eV were about 1.2 eV off. The work and the dipole are unchecked. About a fifth of the library was added after this comparison: most of its magnets, ordered alloys and semimetals, every crystal of over 24 atoms, and those with Pr, Nd or a noble gas.", "properties": {"valence offset": {"bar": "missed, with a mean error in a change of 0.92 eV, against a bar of 0.35 and 1.76 for predicting no change", "least_change_taken_as_resolved": "0.95 eV"}, "conduction offset": {"bar": "missed, with a mean error in a change of 0.70 eV, against a bar of 0.35 and 1.42 for predicting no change", "least_change_taken_as_resolved": "0.95 eV"}}}, "known_limit": "Where our DFT code holds a lanthanide's 4f shell in the core, it uses pslibrary's PAW files with an added f projector. That projector was set by agreement with VASP, so a repeat in VASP isn't wholly independent. Our DFT code often warns that a k-mesh, which is shifted off Γ, lacks the crystal's symmetry. For 107 bulk crystals with that warning, the HSE06 gaps were within 0.1 eV of VASP's. Its effect on the slabs is untested.", "warnings": ["The 4f electrons of Gd are held in the core, as for a trivalent atom, by pslibrary's PAW files with an added f projector that was set by agreement with VASP.", "Nothing tests how far the two crystals would react in time, or whether this interface could be grown. Other faces, endings or oxygen contents can give very different values."], "caution": "Some of these results are doubtful; see the notes after them.", "substrate": {"formula": "Ba2MgWO6", "space_group": "Fm-3m", "lattice_lengths_A": [8.076, 8.076, 8.076], "face": "(110)", "cells_in_the_ending": 1, "outer_planes_before_relaxing": "O₂, Ba₂MgWO₂ at 1.4 Å, O₄ at 2.8 Å (the cut goes through a plane of O₄, and leaves it partly filled, with O₂)", "on_the_relaxed_bare_face": "each element's outermost atom lies at a depth of 0.0 Å for O, 1.1 Å for W, 1.3 Å for Ba and 1.6 Å for Mg", "hse06_gap_eV": 4.29, "r2scan_rvv10_gap_without_spin_orbit_coupling_eV": 3.31, "spin_orbit_coupling_included": true, "bare_ionisation_energy_eV": 7.06, "bare_electron_affinity_eV": 2.77}, "film": {"formula": "GdScO3", "space_group": "Pnma", "lattice_lengths_A": [5.74, 7.91, 5.451], "face": "(001)", "cells_in_the_ending": 1, "outer_planes_before_relaxing": "O₂, O at 0.4 Å, Gd₂Sc₂ at 1.0 Å, O at 1.7 Å", "on_the_relaxed_bare_face": "each element's outermost atom lies at a depth of 0.0 Å for O, 0.7 Å for Gd and 0.8 Å for Sc", "note": "The lattice lengths are the unstrained crystal's, and the bare levels the strained film's.", "hse06_gap_eV": 6.28, "r2scan_rvv10_gap_without_spin_orbit_coupling_eV": 5.03, "spin_orbit_coupling_included": true, "bare_ionisation_energy_eV": 6.66, "bare_electron_affinity_eV": 0.38}, "fit": "1 cell of GdScO₃(001) on 1 of Ba₂MgWO₆(110), with [100] along [1-10], in 46.1 Å² and 140 atoms; the film is strained by +2.1% and −0.5% in the plane and −0.5% along its normal", "values": {"valence_offset_eV": 0.22, "conduction_offset_eV": 2.21, "work_of_separation_J_per_m2": 1.54, "shortest_distance_across_A": 2.1, "interface_dipole_eV": -0.17, "alignment": "staggered (type II), with the lower conduction edge in Ba₂MgWO₆ and the higher valence edge in GdScO₃"}, "standard_errors": {}, "definitions": {"valence_offset_eV": "The film's valence edge less the substrate's.", "conduction_offset_eV": "The film's conduction edge less the substrate's.", "work_of_separation_J_per_m2": "The energy to part the interface into two relaxed slabs, with the film still strained.", "shortest_distance_across_A": "The shortest distance between an atom of the substrate and one of the film.", "interface_dipole_eV": "How far joining raises the film's levels against the substrate's, from where a common vacuum level puts them."}, "search": ["the learned potential PET-MAD, with D3's dispersion, relaxed 32 placings, and has a work of separation of 1.66 J/m² for this one", "Ba₂MgWO₆ ends, before relaxing and in one cell of its face, in O₂, Ba₂MgWO₂ at 1.4 Å, O₄ at 2.8 Å (the cut goes through a plane of O₄, and leaves it partly filled, with O₂)", "GdScO₃ ends, before relaxing and in one cell of its face, in O₂, O at 0.4 Å, Gd₂Sc₂ at 1.0 Å, O at 1.7 Å", "the potential has no spin, and was given Y in place of Gd"], "other_endings": [], "bonding": "shortest distance across 2.10 Å (O–Mg, the film's atom first); contacts within 1.17 times their covalent radii and 0.7 Å of both atoms' shortest: O–Mg 2.2 per nm² at 2.10 Å, Gd–O 4.3 per nm² at 2.26–2.35 Å, O–Ba 4.3 per nm² at 2.53 Å, Sc–W 4.3 per nm² at 3.72 Å", "structure": {"cell_A": [[5.71, 0.0, 0.0], [0.0, 8.076, 0.0], [0.0, 0.0, 51.84]], "symbols": "O O Ba Ba Mg W O O O O O O Ba Ba Mg W O O O O O O Ba Ba Mg W O O O O O O Ba Ba Mg W O O O O O O Ba Ba Mg W O O O O O O Ba Ba Mg W O O O O O O Ba Ba Mg W O O O O O O O Gd Sc Sc Gd O O O O O O Gd Sc Sc Gd O O O O O O Gd Sc Sc Gd O O O O O O Gd Sc Sc Gd O O O O O O Gd Sc Sc Gd O O O O O O Gd Sc Sc Gd O O O O O O Gd Sc Sc Gd O O O", "substrate_atoms": 70, "positions_from_the_learned_potential_A": [[4.3, 4.04, 6.65], [1.41, 4.04, 6.65], [2.86, 2.2, 7.93], [2.86, 5.88, 7.93], [5.71, 0.0, 8.22], [5.71, 4.04, 7.75], [5.71, 6.05, 7.89], [5.71, 2.03, 7.9], [1.37, 4.04, 9.3], [4.34, 4.04, 9.3], [1.54, 8.07, 9.37], [4.17, 8.07, 9.37], [0.0, 5.98, 10.75], [0.0, 2.1, 10.74], [2.85, 4.04, 10.76], [2.86, 0.0, 10.8], [2.85, 1.92, 10.78], [2.85, 6.16, 10.79], [4.22, 0.0, 12.14], [1.49, 0.0, 12.14], [4.35, 4.04, 12.27], [1.36, 4.04, 12.27], [2.86, 2.02, 13.63], [2.86, 6.06, 13.63], [0.0, 0.0, 13.63], [0.0, 4.04, 13.63], [0.0, 5.97, 13.63], [0.0, 2.11, 13.63], [1.36, 4.04, 15.0], [4.35, 4.04, 15.0], [1.49, 0.0, 15.12], [4.22, 0.0, 15.12], [0.0, 6.06, 16.49], [0.0, 2.02, 16.49], [2.86, 4.04, 16.49], [2.86, 0.0, 16.49], [2.86, 1.93, 16.49], [2.86, 6.15, 16.49], [4.22, 0.0, 17.85], [1.49, 0.0, 17.85], [4.35, 4.04, 17.98], [1.36, 4.04, 17.98], [2.86, 2.02, 19.34], [2.86, 6.06, 19.34], [0.0, 0.0, 19.34], [0.0, 4.04, 19.34], [0.0, 5.97, 19.34], [0.0, 2.11, 19.34], [1.36, 4.04, 20.71], [4.35, 4.04, 20.71], [1.49, 0.0, 20.88], [4.23, 8.07, 20.89], [0.0, 6.04, 22.22], [0.0, 2.03, 22.22], [2.86, 4.04, 22.17], [2.86, 0.0, 22.22], [2.86, 1.92, 22.18], [2.85, 6.16, 22.19], [4.18, 8.07, 23.66], [1.51, 0.0, 23.64], [4.38, 4.04, 23.62], [1.38, 4.03, 23.69], [2.82, 2.1, 24.96], [2.82, 5.98, 24.95], [5.71, 8.08, 25.11], [5.68, 4.04, 25.08], [0.0, 5.97, 25.06], [0.0, 2.1, 25.07], [1.28, 4.04, 26.47], [4.25, 4.04, 26.24], [1.59, 6.25, 45.19], [1.59, 1.82, 45.19], [5.55, 4.04, 44.91], [2.56, 0.0, 44.5], [5.44, 2.07, 44.42], [5.44, 6.01, 44.42], [2.08, 4.04, 44.39], [4.85, 8.07, 44.15], [3.58, 5.48, 43.35], [3.57, 2.59, 43.35], [0.61, 5.57, 42.69], [0.61, 2.49, 42.68], [2.03, 8.08, 42.42], [4.86, 4.03, 41.92], [2.4, 2.04, 41.74], [2.4, 6.04, 41.74], [5.6, 0.0, 41.6], [2.69, 4.04, 41.03], [4.08, 6.67, 40.67], [4.08, 1.41, 40.67], [1.22, 6.65, 40.13], [1.23, 1.43, 40.13], [5.53, 4.04, 39.75], [2.73, 8.08, 39.19], [5.23, 2.02, 39.05], [5.23, 6.06, 39.05], [2.02, 4.04, 38.91], [4.94, 8.08, 38.35], [3.53, 5.46, 37.97], [3.53, 2.61, 37.98], [0.67, 5.46, 37.42], [0.67, 2.61, 37.42], [2.08, 8.08, 37.04], [4.88, 4.04, 36.48], [2.38, 2.02, 36.34], [2.38, 6.06, 36.34], [5.59, 8.08, 36.2], [2.67, 4.04, 35.64], [4.08, 6.65, 35.26], [4.08, 1.43, 35.26], [1.22, 6.65, 34.71], [1.23, 1.43, 34.71], [5.53, 4.04, 34.33], [2.73, 8.08, 33.77], [5.23, 2.02, 33.63], [5.23, 6.06, 33.63], [2.02, 4.04, 33.49], [4.94, 8.08, 32.93], [3.53, 5.46, 32.55], [3.53, 2.61, 32.55], [0.68, 5.47, 32.02], [0.68, 2.61, 32.02], [2.09, 0.0, 31.63], [4.91, 4.04, 31.03], [2.37, 2.03, 30.95], [2.37, 6.05, 30.95], [5.56, 8.07, 30.81], [2.68, 4.04, 30.27], [4.11, 6.66, 29.85], [4.11, 1.42, 29.85], [1.11, 6.59, 29.4], [1.1, 1.48, 29.4], [5.1, 4.04, 28.78], [2.54, 8.08, 28.46], [5.25, 1.93, 28.12], [5.26, 6.15, 28.11], [2.85, 4.04, 28.06], [0.2, 8.07, 27.18], [3.34, 6.26, 27.42], [3.33, 1.82, 27.42]], "relaxed_positions_A": [[4.3, 4.04, 6.65], [1.41, 4.04, 6.65], [2.86, 2.2, 7.93], [2.86, 5.88, 7.93], [5.71, 0.0, 8.22], [5.71, 4.04, 7.75], [5.71, 6.05, 7.89], [5.71, 2.03, 7.9], [1.37, 4.04, 9.3], [4.34, 4.04, 9.3], [1.54, 8.07, 9.37], [4.17, 8.07, 9.37], [0.0, 5.98, 10.75], [0.0, 2.1, 10.74], [2.85, 4.04, 10.76], [2.86, 0.0, 10.8], [2.85, 1.92, 10.78], [2.85, 6.16, 10.79], [4.22, 0.0, 12.14], [1.49, 0.0, 12.14], [4.35, 4.04, 12.27], [1.36, 4.04, 12.27], [2.86, 2.02, 13.63], [2.86, 6.06, 13.63], [0.0, 0.0, 13.63], [0.0, 4.04, 13.63], [0.0, 5.97, 13.63], [0.0, 2.11, 13.63], [1.36, 4.04, 15.0], [4.35, 4.04, 15.0], [1.49, 0.0, 15.12], [4.22, 0.0, 15.12], [0.0, 6.06, 16.49], [0.0, 2.02, 16.49], [2.86, 4.04, 16.49], [2.86, 0.0, 16.49], [2.86, 1.93, 16.49], [2.86, 6.15, 16.49], [4.22, 0.0, 17.85], [1.49, 0.0, 17.85], [4.35, 4.04, 17.98], [1.36, 4.04, 17.98], [2.86, 2.02, 19.34], [2.86, 6.06, 19.34], [0.0, 0.0, 19.34], [0.0, 4.04, 19.34], [0.0, 5.97, 19.34], [0.0, 2.11, 19.34], [1.36, 4.04, 20.71], [4.35, 4.04, 20.71], [1.48, 0.0, 20.87], [4.23, 8.08, 20.88], [-0.0, 6.04, 22.23], [-0.0, 2.03, 22.23], [2.85, 4.04, 22.18], [2.85, 0.0, 22.21], [2.85, 1.92, 22.17], [2.85, 6.16, 22.17], [4.18, 8.08, 23.65], [1.5, 0.0, 23.63], [4.37, 4.04, 23.6], [1.37, 4.04, 23.69], [2.81, 2.09, 24.96], [2.81, 5.98, 24.96], [5.7, 8.08, 25.12], [5.66, 4.04, 25.08], [-0.0, 5.98, 25.06], [-0.0, 2.1, 25.06], [1.25, 4.04, 26.47], [4.22, 4.04, 26.2], [1.62, 6.25, 45.25], [1.62, 1.82, 45.25], [5.58, 4.04, 44.97], [2.59, 0.0, 44.55], [5.47, 2.07, 44.48], [5.47, 6.01, 44.48], [2.11, 4.04, 44.45], [4.88, 8.07, 44.21], [3.61, 5.48, 43.4], [3.6, 2.59, 43.41], [0.64, 5.57, 42.74], [0.64, 2.49, 42.74], [2.06, 8.08, 42.48], [4.89, 4.03, 41.98], [2.43, 2.04, 41.8], [2.43, 6.04, 41.8], [5.63, 0.0, 41.65], [2.72, 4.04, 41.09], [4.11, 6.67, 40.73], [4.11, 1.41, 40.73], [1.25, 6.65, 40.19], [1.26, 1.43, 40.19], [5.56, 4.04, 39.81], [2.76, 8.08, 39.25], [5.26, 2.02, 39.11], [5.26, 6.06, 39.11], [2.05, 4.04, 38.97], [4.97, 8.08, 38.41], [3.56, 5.46, 38.03], [3.56, 2.61, 38.03], [0.7, 5.46, 37.47], [0.7, 2.61, 37.47], [2.11, 8.08, 37.09], [4.91, 4.04, 36.54], [2.41, 2.02, 36.4], [2.41, 6.06, 36.4], [5.62, 8.08, 36.26], [2.7, 4.04, 35.7], [4.11, 6.65, 35.32], [4.11, 1.43, 35.32], [1.25, 6.65, 34.76], [1.26, 1.43, 34.76], [5.56, 4.04, 34.38], [2.76, 8.08, 33.82], [5.26, 2.02, 33.69], [5.26, 6.06, 33.69], [2.05, 4.04, 33.55], [4.97, 8.08, 32.99], [3.56, 5.46, 32.61], [3.56, 2.61, 32.61], [0.7, 5.5, 32.07], [0.7, 2.58, 32.07], [2.15, -0.0, 31.61], [4.95, 4.04, 31.05], [2.4, 2.03, 30.99], [2.4, 6.04, 30.99], [5.59, 8.08, 30.86], [2.69, 4.04, 30.34], [4.13, 6.63, 29.86], [4.13, 1.44, 29.86], [1.13, 6.54, 29.42], [1.12, 1.53, 29.42], [5.11, 4.04, 28.75], [2.6, 8.08, 28.52], [5.27, 1.94, 28.13], [5.27, 6.14, 28.13], [2.82, 4.04, 28.09], [0.16, 8.08, 27.21], [3.36, 6.24, 27.41], [3.35, 1.84, 27.42]], "largest_force_eV_per_A": 0.02}, "notes_on_the_results": {"warnings": ["Ba₂MgWO₆'s bare levels, and so the dipole, are those of its partly filled plane, and may be far from a real surface's. So may the line-up, where the crystals hardly bond."]}, "run_times": ["structure search with the learned potential PET-MAD and D3 (140 atoms): 604 s on 16 vCPUs (AMD EPYC).", "r²SCAN+rVV10 potentials and edges of a bulk crystal in our DFT code (10 atoms): 14 s on 16 vCPUs (AMD EPYC).", "HSE06 band edges of a bulk crystal in our DFT code (10 atoms): 14 s on 16 vCPUs (AMD EPYC).", "r²SCAN+rVV10 potentials and edges of a bulk crystal in our DFT code (20 atoms): 10 s on 16 vCPUs (AMD EPYC).", "HSE06 band edges of a bulk crystal in our DFT code (20 atoms): 62 s on 60 vCPUs (AMD EPYC).", "r²SCAN+rVV10 relaxation of a slab in our DFT code, 2 runs (70 to 140 atoms): 152 to 1,071 s each on 16 vCPUs (AMD EPYC).", "r²SCAN+rVV10 single point of a slab in our DFT code, 2 runs (70 to 140 atoms): 152 to 495 s each on 16 vCPUs (AMD EPYC).", "r²SCAN+rVV10 relaxation of a slab in our DFT code (70 atoms): 50 s on 16 vCPUs (AMD EPYC).", "r²SCAN+rVV10 single point of a slab in our DFT code (70 atoms): 61 s on 16 vCPUs (AMD EPYC)."]}